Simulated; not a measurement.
{"material": "I4/mmm Mn₂Au(103) on P2₁/c LaVO₄(010)", "family": "metals on semiconductors and insulators", "design": {"substrate": "LaVO4", "film": "Mn2Au", "fit": 1}, "method": "One abrupt interface between two stoichiometric slabs in vacuum, at 0 K, with the film strained to the substrate. Indices are on the axes of each space group's standard setting. Each crystal was relaxed beforehand in r²SCAN+rVV10 in VASP. The learned potential PET-MAD ranked its faces and endings, and with D3 chose the arrangement, and but for magnetic metals and some other magnets set the film's thinning and inner displacements and each slab's far face, which DFT holds as they are. r²SCAN+rVV10 in our DFT code (PAW, 480 eV, dipole correction) relaxed up to 6 Å on each side of the interface, and the same atoms of each slab alone, for up to three pairs of endings. The values are those of the pair with the highest work of separation less the cost of its two cuts, which is the potential's less what the bare slabs gain in DFT. Band edges are those of the unstrained bulk crystals in HSE06, plus any spin–orbit shift from r²SCAN in VASP, lined up by the atoms' potentials in each slab's middle, and followed to the interface along any field there.", "check_against_measurements": {"summary": "The barriers were compared with published measurements on 249 pairs, whatever face was measured and with a pair's two barriers related by its measured gap, and were 0.45 eV off for electrons and 0.53 for holes (root mean square), with the largest misses on wide gaps. Their differences between two substrates under one metal beat predicting none, though for electrons only narrowly without the gaps of over 5 eV, but those between two metals on one substrate didn't: they were 0.44 eV off against 0.38, though 70% of those measured at 0.2 eV or more had the right sign. The works were compared with those of 62 pairs, mostly from liquid drops on ceramics or glass and then raised by 28% (the median by which the solid metals' calculated surface energies exceed their liquids' measured surface tensions), and were 0.76 J/m² too high on average, most of all on nitrides, SiC and diamond, and their differences were worse than predicting none (1.04 against 0.54 J/m²). The dipole is unchecked. Where two metals' barriers were calculated to differ by 0.65 eV or more, the measured difference was typically a third of that, so a ranking of metals is the calculation's, and may not hold in real contacts. The 25 electron barriers that were calculated at 0.6 eV or less, with 1.5 eV or more for holes, were 0.5 eV too low on average. About a fifth of the library was added after this comparison: most of its magnets, ordered alloys and semimetals, every crystal of over 24 atoms, and those with Pr, Nd or a noble gas. Eleven electron barriers with those metals, seven of them Cr's, were then 0.77 eV off, or 0.43 without Cr on BN, which was 2.2 eV too low. Three more were stopped unfinished.", "properties": {"electron barrier": {"bar": "missed, with an error in a change of substrate of 0.63 eV, against a bar of 0.40 and 1.31 for predicting no change", "least_change_taken_as_resolved": "0.65 eV"}, "hole barrier": {"bar": "missed, with an error in a change of substrate of 0.80 eV, against a bar of 0.40 and 1.71 for predicting no change", "least_change_taken_as_resolved": "0.8 eV"}}, "failed": {"a barrier's change between two metals on one substrate": "an error of 0.44 eV, against a bar of 0.40 and 0.38 for predicting no change", "work of separation": "an error in a change of 1.04 J/m², against a bar of 0.45 and 0.54 for predicting no change"}}, "known_limit": "Against measurements of liquid metals on crystals with a gap, this method's works of separation did worse than predicting no change. They are those of ideal, clean faces, and can be many times the measured ones, above all on diamond, SiC and nitrides.", "warnings": ["r²SCAN often makes a magnetic metal's moments too large, as it may Mn₂Au's.", "Nothing tests how far the two crystals would react in time, or whether this interface could be grown. Other faces, endings or oxygen contents can give very different values."], "caution": "Some of these results are doubtful; see the notes after them.", "substrate": {"formula": "LaVO4", "space_group": "P2_1/c", "lattice_lengths_A": [6.707, 7.258, 8.361], "face": "(010)", "cells_in_the_ending": 1, "outer_planes_before_relaxing": "O, O at 0.8 Å, LaVO at 1.2 Å, O at 1.6 Å (the cut goes through a plane of O₂, and leaves it partly filled, with O)", "on_the_relaxed_bare_face": "each element's outermost atom lies at a depth of 0.0 Å for O, 1.0 Å for V and 1.1 Å for La", "hse06_gap_eV": 5.12, "r2scan_rvv10_gap_without_spin_orbit_coupling_eV": 3.9, "spin_orbit_coupling_included": true, "bare_ionisation_energy_eV": 8.26, "bare_electron_affinity_eV": 3.14}, "film": {"formula": "Mn2Au", "space_group": "I4/mmm", "lattice_lengths_A": [3.306, 3.306, 8.453], "face": "(103)", "cells_in_the_ending": 1, "outer_planes_before_relaxing": "Mn₂Au, Mn₂Au at 2.2 Å", "on_the_relaxed_bare_face": "each element's outermost atom lies at a depth of 0.0 Å for Mn and 0.1 Å for Au", "space_group_note": "The group is that without the spins. The cell was relaxed in a magnetic order of lower symmetry.", "note": "The lattice lengths are the unstrained crystal's, and the bare levels the strained film's.", "bare_work_function_eV": 4.29}, "fit": "2 cells of Mn₂Au(103) on 1 of LaVO₄(010), with [010] along [100], in 45.5 Å² and 96 atoms; the film is strained by +4.4% and +1.1% in the plane and −3.0% along its normal", "values": {"electron_barrier_eV": 0.6, "hole_barrier_eV": 4.52, "work_of_separation_J_per_m2": 1.15, "shortest_distance_across_A": 1.92, "interface_dipole_eV": 0.55}, "standard_errors": {}, "definitions": {"electron_barrier_eV": "The substrate's conduction edge less the Fermi level.", "hole_barrier_eV": "The Fermi level less the substrate's valence edge.", "work_of_separation_J_per_m2": "The energy to part the interface into two relaxed slabs, with the film still strained.", "shortest_distance_across_A": "The shortest distance between an atom of the substrate and one of the film.", "interface_dipole_eV": "How far joining raises the film's levels against the substrate's, from where a common vacuum level puts them."}, "search": ["the learned potential PET-MAD, with D3's dispersion, relaxed 32 placings, and has a work of separation of 2.20 J/m² for this one", "LaVO₄ ends, before relaxing and in one cell of its face, in O, O at 0.8 Å, LaVO at 1.2 Å, O at 1.6 Å (the cut goes through a plane of O₂, and leaves it partly filled, with O)", "Mn₂Au ends, before relaxing and in one cell of its face, in Mn₂Au, Mn₂Au at 2.2 Å", "the potential has no spin, and was given V in place of Mn", "in the search, magnetic Mn₂Au kept its bulk's structure throughout"], "other_endings": [], "bonding": "shortest distance across 1.92 Å (Mn–O, the film's atom first); contacts within 1.17 times their covalent radii and 0.7 Å of both atoms' shortest: Mn–O 11.0 per nm² at 1.92–2.31 Å, Au–La 2.2 per nm² at 3.71 Å", "magnetism": ["bulk Mn₂Au is antiferromagnetic, with 4.0 µB on Mn, which came lowest from 8 collinear starts in VASP's r²SCAN before it was relaxed, by 216 meV for each magnetic atom; longer and non-collinear orders weren't tried, and the real crystal's may differ", "in our DFT code's spheres, which differ from VASP's, its magnetic atoms nearest the interface have 3.3 to 3.9 µB on Mn, against 4.2 to 4.3 µB on Mn at the bare face; inside the slab they have 4.0 µB on Mn", "Mn₂Au's cells are counted as magnetic ones, and its slab's moments needn't cancel", "with spins started as in the bulk, the joined cell has −1.5 µB, and its parts 0.0"], "moments_of_the_structures_atoms_bohr_magnetons": [0.0, 0.0, 0.0, -0.0, -0.0, 0.0, 0.0, -0.0, -0.0, 0.0, 0.0, 0.0, 0.0, 0.0, 0.0, -0.0, -0.0, 0.0, 0.0, -0.0, -0.0, 0.0, 0.0, 0.0, 0.0, 0.0, 0.0, -0.0, -0.0, 0.0, 0.0, -0.0, -0.0, 0.0, 0.0, 0.0, 0.0, 0.0, 0.0, -0.0, -0.0, 0.0, 0.0, -0.03, -0.0, 0.0, -0.0, 0.0, 0.0, 0.0, 0.0, -0.01, -0.06, -0.0, 0.0, -0.73, 0.0, -0.01, 0.05, 0.01, 4.25, -0.03, -4.17, 4.0, -0.01, -3.98, 3.98, -0.0, -4.03, 4.03, -0.0, -3.98, 4.03, 0.03, -4.01, 3.28, 0.04, -3.87, 4.25, -0.03, -4.17, 4.0, -0.01, -3.98, 3.99, 0.0, -4.02, 4.05, -0.01, -4.01, 3.98, 0.01, -3.9, 3.51, 0.04, -3.67], "structure": {"cell_A": [[6.707, 0.0, 0.0], [-1.813, 6.779, 0.0], [0.0, 0.0, 43.2]], "symbols": "O O O La V O O V La O O O O O O La V O O V La O O O O O O La V O O V La O O O O O O La V O O V La O O O O O O La V O O V La O O O Mn Au Mn Mn Au Mn Mn Au Mn Mn Au Mn Mn Au Mn Mn Au Mn Mn Au Mn Mn Au Mn Mn Au Mn Mn Au Mn Mn Au Mn Mn Au Mn", "substrate_atoms": 60, "positions_from_the_learned_potential_A": [[4.45, 5.15, 6.85], [0.22, 6.56, 7.41], [2.45, 2.8, 8.07], [2.39, 5.33, 7.98], [-0.91, 5.4, 7.87], [0.14, 4.06, 8.14], [4.66, 0.9, 8.48], [3.54, 2.06, 9.13], [0.22, 1.87, 9.23], [5.06, 6.03, 9.31], [4.63, 3.22, 9.7], [2.43, 5.22, 10.37], [2.47, 1.5, 10.36], [0.29, 3.5, 11.09], [-0.17, 0.8, 11.5], [4.69, 4.91, 11.48], [1.3, 4.76, 11.59], [0.19, 5.95, 12.03], [4.48, 2.6, 12.39], [5.57, 1.35, 12.8], [2.26, 1.51, 12.86], [2.26, 4.16, 12.87], [4.49, 0.11, 13.23], [4.87, 5.04, 13.98], [0.03, 1.73, 14.02], [0.4, 6.67, 14.77], [2.63, 2.62, 15.13], [2.64, 5.27, 15.13], [-0.68, 5.43, 15.2], [0.42, 4.18, 15.6], [4.68, 0.79, 16.02], [3.58, 2.04, 16.43], [0.19, 1.88, 16.49], [5.08, 6.01, 16.5], [4.66, 3.28, 16.85], [2.47, 5.12, 17.61], [2.42, 1.66, 17.64], [0.24, 3.5, 18.4], [-0.18, 0.77, 18.75], [4.7, 4.9, 18.76], [1.31, 4.74, 18.82], [0.26, 6.0, 19.25], [4.43, 2.58, 19.51], [5.6, 1.46, 20.01], [2.3, 1.56, 20.06], [2.3, 4.22, 20.13], [4.65, 0.3, 20.82], [4.87, 4.92, 21.39], [0.09, 2.16, 21.0], [1.86, 0.07, 21.99], [2.67, 2.6, 22.61], [2.69, 5.14, 22.5], [-0.75, 5.49, 22.58], [0.47, 4.36, 22.99], [4.16, 0.1, 24.04], [3.52, 1.84, 24.0], [0.42, 1.9, 23.28], [4.99, 6.1, 23.9], [5.08, 2.72, 24.14], [2.0, 0.8, 24.93], [2.09, 1.9, 36.35], [0.36, 4.17, 36.34], [-1.36, 6.44, 36.33], [0.33, 6.06, 34.27], [0.42, 1.55, 34.26], [2.05, 3.82, 34.25], [0.38, 3.44, 32.19], [-1.34, 5.71, 32.18], [2.1, 1.2, 32.17], [0.43, 0.82, 30.11], [2.06, 3.09, 30.1], [0.34, 5.37, 30.09], [-1.33, 4.98, 28.03], [2.12, 0.48, 28.02], [0.39, 2.75, 28.01], [2.08, 2.37, 25.95], [0.36, 4.64, 25.94], [0.45, 0.13, 25.93], [5.44, 1.9, 36.35], [3.72, 4.17, 36.34], [2.0, 6.44, 36.33], [3.68, 6.06, 34.27], [3.77, 1.55, 34.26], [5.4, 3.82, 34.25], [3.73, 3.44, 32.19], [2.01, 5.71, 32.18], [5.45, 1.2, 32.17], [3.79, 0.82, 30.11], [5.42, 3.09, 30.1], [3.69, 5.37, 30.09], [2.03, 4.98, 28.03], [5.47, 0.48, 28.02], [3.75, 2.75, 28.01], [5.43, 2.37, 25.95], [3.71, 4.64, 25.94], [3.8, 0.13, 25.93]], "relaxed_positions_A": [[4.45, 5.15, 6.85], [0.22, 6.56, 7.41], [2.45, 2.8, 8.07], [2.39, 5.33, 7.98], [-0.91, 5.4, 7.87], [0.14, 4.06, 8.14], [4.66, 0.9, 8.48], [3.54, 2.06, 9.13], [0.22, 1.87, 9.23], [5.06, 6.03, 9.31], [4.63, 3.22, 9.7], [2.43, 5.22, 10.37], [2.47, 1.5, 10.36], [0.29, 3.5, 11.09], [-0.17, 0.8, 11.5], [4.69, 4.91, 11.48], [1.3, 4.76, 11.59], [0.19, 5.95, 12.03], [4.48, 2.6, 12.39], [5.57, 1.35, 12.8], [2.26, 1.51, 12.86], [2.26, 4.16, 12.87], [4.49, 0.11, 13.23], [4.87, 5.04, 13.98], [0.03, 1.73, 14.02], [0.4, 6.67, 14.77], [2.63, 2.62, 15.13], [2.64, 5.27, 15.13], [-0.68, 5.43, 15.2], [0.42, 4.18, 15.6], [4.68, 0.79, 16.02], [3.58, 2.04, 16.43], [0.19, 1.88, 16.49], [5.08, 6.01, 16.5], [4.66, 3.28, 16.85], [2.47, 5.12, 17.61], [2.42, 1.66, 17.64], [0.24, 3.5, 18.4], [-0.18, 0.77, 18.75], [4.7, 4.9, 18.76], [1.31, 4.74, 18.82], [0.27, 6.01, 19.24], [4.42, 2.58, 19.5], [5.6, 1.46, 20.02], [2.31, 1.58, 20.12], [2.29, 4.22, 20.14], [4.65, 0.31, 20.83], [4.88, 4.9, 21.29], [0.09, 2.16, 21.02], [1.88, 0.09, 21.96], [2.64, 2.65, 22.66], [2.69, 5.13, 22.52], [-0.77, 5.5, 22.49], [0.43, 4.38, 23.02], [4.05, 0.08, 24.05], [3.46, 1.77, 24.02], [0.31, 1.98, 23.35], [4.87, 6.04, 23.72], [5.0, 2.63, 24.28], [1.79, 1.05, 24.84], [2.15, 1.78, 36.69], [0.43, 4.05, 36.67], [-1.29, 6.33, 36.66], [0.39, 5.94, 34.61], [0.48, 1.44, 34.59], [2.11, 3.71, 34.58], [0.44, 3.33, 32.53], [-1.28, 5.6, 32.51], [2.17, 1.09, 32.5], [0.48, 0.67, 30.38], [2.11, 2.94, 30.43], [0.38, 5.19, 30.41], [-1.25, 4.77, 28.25], [2.16, 0.23, 28.26], [0.44, 2.47, 28.31], [2.22, 2.16, 26.35], [0.54, 4.29, 26.25], [0.61, -0.32, 25.9], [5.51, 1.78, 36.69], [3.78, 4.05, 36.67], [2.06, 6.33, 36.66], [3.75, 5.94, 34.61], [3.84, 1.44, 34.59], [5.47, 3.71, 34.58], [3.8, 3.33, 32.53], [2.08, 5.6, 32.51], [5.52, 1.09, 32.5], [3.87, 0.65, 30.38], [5.49, 2.94, 30.42], [3.78, 5.19, 30.38], [2.04, 4.83, 28.39], [5.57, 0.25, 28.15], [3.8, 2.49, 28.38], [5.29, 2.36, 26.23], [3.6, 4.44, 26.33], [3.87, -0.18, 26.05]], "largest_force_eV_per_A": 0.058}, "notes_on_the_results": {"warnings": ["LaVO₄'s bare levels, and so the dipole, are those of its partly filled plane, and may be far from a real surface's. So may the line-up, where the crystals hardly bond.", "The joined cell has rearranged, moving an atom of O in LaVO₄ by 1.2 Å, and another search could end elsewhere."]}, "run_times": ["structure search with the learned potential PET-MAD and D3 (96 atoms): 187 s on 16 vCPUs (AMD EPYC).", "r²SCAN+rVV10 potentials and edges of a bulk crystal in our DFT code (24 atoms): 20 s on 16 vCPUs (AMD EPYC).", "HSE06 band edges of a bulk crystal in our DFT code (24 atoms): 9 s on 60 vCPUs (AMD EPYC).", "r²SCAN+rVV10 relaxation of a slab in our DFT code, 4 runs (36 to 96 atoms): 115 to 3,999 s each on 16 vCPUs (Intel Xeon).", "r²SCAN+rVV10 single point of a slab in our DFT code (96 atoms): 453 s on 60 vCPUs (AMD EPYC).", "r²SCAN+rVV10 single point of a slab in our DFT code, 2 runs (36 to 60 atoms): 101 to 160 s each on 16 vCPUs (Intel Xeon)."]}